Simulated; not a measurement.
{"material": "P6₃/mmc WS₂(0001) on Fm-3m PbS(111)", "family": "junctions of semiconductors and insulators", "design": {"substrate": "PbS", "film": "WS2", "fit": 1}, "method": "One abrupt interface between two stoichiometric slabs in vacuum, at 0 K, with the film strained to the substrate. Indices are on the axes of each space group's standard setting. Each crystal was relaxed beforehand in r²SCAN+rVV10 in VASP. The learned potential PET-MAD ranked its faces and endings, and with D3 chose the arrangement, and but for magnetic metals and some other magnets set the film's thinning and inner displacements and each slab's far face, which DFT holds as they are. r²SCAN+rVV10 in our DFT code (PAW, 480 eV, dipole correction) relaxed up to 6 Å on each side of the interface, and the same atoms of each slab alone, for up to three pairs of endings. The values are those of the pair with the highest work of separation less the cost of its two cuts, which is the potential's less what the bare slabs gain in DFT. Band edges are those of the unstrained bulk crystals in HSE06, plus any spin–orbit shift, lined up by the atoms' potentials in each slab's middle, and followed to the interface along any field there. The spin–orbit shifts of PbS are HSE06's own, on that build. They're how far the whole zone's edges move, against the mean potential, when the coupling is turned on. The spin–orbit shifts of WS₂ are from r²SCAN in VASP.", "check_against_measurements": {"summary": "The valence offsets were compared with published measurements on 103 pairs, whatever face was measured, and the conduction offsets on 40, many of them derived from measured gaps. They were 0.91 and 0.93 eV off (root mean square). Half of the valence offsets were within 0.38 eV, but 19 missed by over 1 eV, and the worst by 3.9 eV. Sorted afterwards, those with a face that is said to be made neutral by a partly filled plane, or with a warning of a field, did no better than predicting no change, and those with a gap of over 6 eV were about 1.2 eV off. The work and the dipole are unchecked. About a fifth of the library was added after this comparison: most of its magnets, ordered alloys and semimetals, every crystal of over 24 atoms, and those with Pr, Nd or a noble gas.", "properties": {"valence offset": {"bar": "missed, with a mean error in a change of 0.92 eV, against a bar of 0.35 and 1.76 for predicting no change", "least_change_taken_as_resolved": "0.95 eV"}, "conduction offset": {"bar": "missed, with a mean error in a change of 0.70 eV, against a bar of 0.35 and 1.42 for predicting no change", "least_change_taken_as_resolved": "0.95 eV"}}}, "known_limit": "Our DFT code often warns that a k-mesh, which is shifted off Γ, lacks the crystal's symmetry. For 107 bulk crystals with that warning, the HSE06 gaps were within 0.1 eV of VASP's. Its effect on the slabs is untested.", "warnings": ["Nothing tests how far the two crystals would react in time, or whether this interface could be grown. Other faces, endings or oxygen contents can give very different values."], "caution": "Some of these results are doubtful; see the notes after them.", "substrate": {"formula": "PbS", "space_group": "Fm-3m", "lattice_lengths_A": [5.944, 5.944, 5.944], "face": "(111)", "cells_in_the_ending": 2, "outer_planes_before_relaxing": "Pb, S₂ at 1.7 Å", "on_the_relaxed_bare_face": "each element's outermost atom lies at a depth of 0.0 Å for Pb and 1.3 Å for S", "hse06_gap_eV": 0.3, "r2scan_rvv10_gap_without_spin_orbit_coupling_eV": 0.59, "spin_orbit_coupling_included": true, "bare_ionisation_energy_eV": 4.01, "bare_electron_affinity_eV": 3.71}, "film": {"formula": "WS2", "space_group": "P6_3/mmc", "lattice_lengths_A": [3.167, 3.167, 12.419], "face": "(0001)", "cells_in_the_ending": 1, "outer_planes_before_relaxing": "S, W at 1.6 Å", "on_the_relaxed_bare_face": "each element's outermost atom lies at a depth of 0.0 Å for S and 1.6 Å for W", "note": "The lattice lengths are the unstrained crystal's, and the bare levels the strained film's.", "hse06_gap_eV": 1.5, "r2scan_rvv10_gap_without_spin_orbit_coupling_eV": 1.11, "spin_orbit_coupling_included": true, "bare_ionisation_energy_eV": 5.47, "bare_electron_affinity_eV": 3.97}, "fit": "7 cells of WS₂(0001) on 4 of PbS(111), with [41-50] along [01-1], in 61.2 Å² and 140 atoms; the film is strained by +0.3% and +0.3% in the plane and +0.4% along its normal", "values": {"valence_offset_eV": -1.2, "conduction_offset_eV": -0.0, "work_of_separation_J_per_m2": 0.24, "shortest_distance_across_A": 3.29, "interface_dipole_eV": 0.26, "alignment": "between types I and II, as the two conduction edges are nearly level"}, "standard_errors": {"valence_offset_eV": 0.2, "conduction_offset_eV": 0.2, "interface_dipole_eV": 0.2}, "definitions": {"valence_offset_eV": "The film's valence edge less the substrate's.", "conduction_offset_eV": "The film's conduction edge less the substrate's.", "work_of_separation_J_per_m2": "The energy to part the interface into two relaxed slabs, with the film still strained.", "shortest_distance_across_A": "The shortest distance between an atom of the substrate and one of the film.", "interface_dipole_eV": "How far joining raises the film's levels against the substrate's, from where a common vacuum level puts them.", "standard_errors": "Rough allowances for tied endings, a field in a slab, charge in r²SCAN's bands or a semimetal's gap on the k-mesh. They aren't statistical, and leave out the method's own error."}, "search": ["the learned potential PET-MAD, with D3's dispersion, relaxed 32 placings, and has a work of separation of 0.39 J/m² for this one", "PbS(111) is made neutral by a partly filled outer plane, and ends, before relaxing and in 2 cells of its face, in Pb, S₂ at 1.7 Å", "WS₂ ends, before relaxing and in one cell of its face, in S, W at 1.6 Å"], "other_endings": [], "bonding": "shortest distance across 3.29 Å (S–Pb, the film's atom first); contacts within 1.17 times their covalent radii and 0.7 Å of both atoms' shortest: none", "structure": {"cell_A": [[4.203, 7.28, 0.0], [-8.407, 0.0, 0.0], [0.0, 0.0, 61.44]], "symbols": "Pb S S Pb Pb S S Pb Pb S S Pb Pb S S Pb Pb S S Pb Pb S S Pb Pb S S Pb Pb S S Pb Pb S S Pb Pb S S Pb Pb S S Pb Pb S S Pb Pb S S Pb Pb S S Pb S W S S W S S W S S W S S W S S W S S W S S W S S W S S W S S W S S W S S W S S W S S W S S W S S W S S W S S W S S W S S W S S W S S W S S W S S W S S W S S W S S W S", "substrate_atoms": 56, "positions_from_the_learned_potential_A": [[-2.1, 6.24, 6.74], [-4.2, 5.03, 8.06], [-2.11, 1.09, 8.26], [-4.21, 0.05, 9.9], [-2.1, 3.64, 9.9], [-2.1, 5.99, 11.66], [-4.2, 2.51, 11.57], [-2.1, 1.21, 13.35], [-4.2, 4.85, 13.35], [-4.2, 0.0, 15.06], [-2.1, 3.64, 15.06], [-4.2, 2.43, 16.78], [-2.1, 6.07, 16.78], [-2.1, 1.21, 18.5], [-4.2, 4.85, 18.5], [-2.1, 3.64, 20.21], [0.0, 0.0, 20.21], [-4.2, 2.43, 21.93], [-2.1, 6.07, 21.93], [-4.2, 4.85, 23.64], [-2.1, 1.21, 23.64], [-2.1, 3.72, 25.29], [-4.21, 7.2, 25.38], [-2.1, 6.1, 27.15], [-4.22, 2.38, 27.08], [-4.17, 4.75, 28.8], [-2.11, 1.26, 28.61], [-2.15, 3.42, 30.19], [2.11, 6.24, 6.74], [0.0, 5.03, 8.06], [-6.31, 1.09, 8.26], [-0.0, 0.05, 9.9], [-6.3, 3.64, 9.9], [2.1, 5.99, 11.66], [0.0, 2.51, 11.57], [-6.3, 1.21, 13.35], [0.0, 4.85, 13.35], [0.0, 0.0, 15.06], [2.1, 3.64, 15.06], [-0.0, 2.43, 16.78], [2.1, 6.07, 16.78], [-6.3, 1.21, 18.5], [0.0, 4.85, 18.5], [2.1, 3.64, 20.21], [-4.2, 0.0, 20.21], [-0.0, 2.43, 21.93], [2.1, 6.07, 21.93], [-0.0, 4.85, 23.64], [-6.3, 1.21, 23.64], [2.1, 3.69, 25.26], [0.01, 7.21, 25.35], [2.1, 6.11, 27.09], [0.0, 2.38, 27.1], [-0.05, 4.7, 28.88], [-6.31, 1.34, 28.72], [-6.29, 3.57, 30.19], [-0.01, 1.1, 54.7], [1.19, 2.48, 53.14], [-0.02, 1.1, 51.58], [1.19, 2.48, 48.53], [-0.02, 1.1, 46.97], [1.19, 2.48, 45.41], [-0.02, 1.1, 42.29], [1.19, 2.48, 40.73], [-0.02, 1.1, 39.17], [1.19, 2.48, 36.12], [-0.02, 1.09, 34.57], [1.18, 2.48, 33.02], [-4.82, 5.26, 54.7], [-3.62, 6.64, 53.14], [-4.82, 5.26, 51.58], [-3.62, 6.64, 48.53], [-4.82, 5.26, 46.97], [-3.62, 6.64, 45.41], [-4.82, 5.26, 42.29], [-3.62, 6.64, 40.73], [-4.82, 5.26, 39.17], [-3.62, 6.65, 36.13], [-4.81, 5.27, 34.56], [-3.61, 6.65, 33.0], [-1.82, 6.3, 54.7], [-4.82, 0.4, 53.14], [-1.82, 6.3, 51.58], [-4.82, 0.4, 48.53], [-1.82, 6.3, 46.97], [-4.82, 0.4, 45.41], [-1.82, 6.3, 42.29], [-4.82, 0.4, 40.73], [-1.82, 6.3, 39.17], [-4.82, 0.41, 36.12], [-1.82, 6.31, 34.57], [-4.82, 0.41, 33.0], [-5.42, 2.14, 54.7], [-4.22, 3.52, 53.14], [-5.42, 2.14, 51.58], [-4.22, 3.52, 48.53], [-5.42, 2.14, 46.97], [-4.22, 3.52, 45.41], [-5.42, 2.14, 42.29], [-4.22, 3.52, 40.73], [-5.42, 2.14, 39.17], [-4.22, 3.53, 36.12], [-5.42, 2.14, 34.56], [-4.21, 3.53, 33.01], [-2.42, 3.18, 54.7], [-1.22, 4.56, 53.14], [-2.42, 3.18, 51.58], [-1.21, 4.56, 48.53], [-2.42, 3.18, 46.97], [-1.22, 4.56, 45.41], [-2.42, 3.18, 42.29], [-1.22, 4.56, 40.73], [-2.42, 3.18, 39.17], [-1.21, 4.57, 36.13], [-2.41, 3.18, 34.57], [-1.2, 4.58, 33.03], [0.59, 4.22, 54.7], [1.79, 5.6, 53.14], [0.58, 4.22, 51.58], [1.79, 5.6, 48.53], [0.59, 4.22, 46.97], [1.79, 5.6, 45.41], [0.59, 4.22, 42.29], [1.79, 5.6, 40.73], [0.59, 4.22, 39.17], [1.79, 5.61, 36.12], [0.59, 4.22, 34.57], [1.79, 5.61, 33.0], [-3.02, 0.06, 54.7], [-1.82, 1.44, 53.14], [-3.02, 0.06, 51.58], [-1.82, 1.44, 48.53], [-3.02, 0.06, 46.97], [-1.82, 1.44, 45.41], [-3.02, 0.06, 42.29], [-1.82, 1.44, 40.73], [-3.02, 0.06, 39.17], [-1.82, 1.45, 36.12], [-3.02, 0.06, 34.56], [-1.81, 1.45, 33.0]], "relaxed_positions_A": [[-2.1, 6.24, 6.74], [-4.2, 5.03, 8.06], [-2.11, 1.09, 8.26], [-4.21, 0.05, 9.9], [-2.1, 3.64, 9.9], [-2.1, 5.99, 11.66], [-4.2, 2.51, 11.57], [-2.1, 1.21, 13.35], [-4.2, 4.85, 13.35], [-4.2, 0.0, 15.06], [-2.1, 3.64, 15.06], [-4.2, 2.43, 16.78], [-2.1, 6.07, 16.78], [-2.1, 1.21, 18.5], [-4.2, 4.85, 18.5], [-2.1, 3.64, 20.21], [0.0, 0.0, 20.21], [-4.2, 2.43, 21.93], [-2.1, 6.07, 21.93], [-4.2, 4.85, 23.64], [-2.1, 1.21, 23.64], [-2.1, 3.72, 25.34], [-4.21, 7.21, 25.4], [-2.1, 6.07, 27.05], [-4.21, 2.35, 27.06], [-4.17, 4.77, 28.8], [-2.12, 1.23, 28.67], [-2.15, 3.44, 30.1], [2.11, 6.24, 6.74], [0.0, 5.03, 8.06], [-6.31, 1.09, 8.26], [-0.0, 0.05, 9.9], [-6.3, 3.64, 9.9], [2.1, 5.99, 11.66], [0.0, 2.51, 11.57], [-6.3, 1.21, 13.35], [0.0, 4.85, 13.35], [0.0, 0.0, 15.06], [2.1, 3.64, 15.06], [0.0, 2.43, 16.78], [2.1, 6.07, 16.78], [-6.3, 1.21, 18.5], [0.0, 4.85, 18.5], [2.1, 3.64, 20.21], [-4.2, 0.0, 20.21], [0.0, 2.43, 21.93], [2.1, 6.07, 21.93], [0.0, 4.85, 23.64], [-6.3, 1.21, 23.64], [2.09, 3.69, 25.31], [0.01, 7.22, 25.37], [2.1, 6.07, 27.03], [0.0, 2.35, 27.09], [-0.04, 4.74, 28.89], [-6.31, 1.31, 28.74], [-6.28, 3.56, 30.1], [-0.01, 1.11, 54.81], [1.19, 2.49, 53.25], [-0.01, 1.11, 51.69], [1.19, 2.49, 48.64], [-0.01, 1.1, 47.08], [1.19, 2.49, 45.52], [-0.01, 1.1, 42.41], [1.19, 2.49, 40.84], [-0.01, 1.1, 39.28], [1.19, 2.49, 36.17], [-0.02, 1.1, 34.61], [1.18, 2.48, 33.06], [-4.81, 5.27, 54.81], [-3.61, 6.65, 53.25], [-4.81, 5.27, 51.69], [-3.61, 6.65, 48.64], [-4.81, 5.26, 47.08], [-3.61, 6.65, 45.52], [-4.81, 5.26, 42.41], [-3.61, 6.65, 40.84], [-4.81, 5.26, 39.28], [-3.62, 6.65, 36.17], [-4.81, 5.27, 34.6], [-3.61, 6.66, 33.04], [-1.81, 6.31, 54.81], [-4.81, 0.41, 53.25], [-1.81, 6.31, 51.69], [-4.81, 0.41, 48.64], [-1.81, 6.3, 47.08], [-4.81, 0.41, 45.52], [-1.81, 6.3, 42.41], [-4.81, 0.41, 40.84], [-1.81, 6.3, 39.28], [-4.82, 0.42, 36.16], [-1.81, 6.31, 34.61], [-4.82, 0.41, 33.03], [-5.41, 2.15, 54.81], [-4.21, 3.53, 53.25], [-5.41, 2.15, 51.69], [-4.21, 3.53, 48.64], [-5.41, 2.14, 47.08], [-4.21, 3.53, 45.52], [-5.41, 2.14, 42.41], [-4.21, 3.53, 40.84], [-5.41, 2.14, 39.28], [-4.21, 3.53, 36.16], [-5.41, 2.14, 34.6], [-4.21, 3.53, 33.04], [-2.41, 3.19, 54.81], [-1.21, 4.57, 53.25], [-2.41, 3.19, 51.69], [-1.21, 4.57, 48.64], [-2.41, 3.18, 47.08], [-1.21, 4.57, 45.52], [-2.41, 3.18, 42.41], [-1.21, 4.57, 40.84], [-2.41, 3.18, 39.28], [-1.21, 4.58, 36.17], [-2.41, 3.19, 34.61], [-1.2, 4.58, 33.06], [0.59, 4.23, 54.81], [1.79, 5.61, 53.25], [0.59, 4.23, 51.69], [1.79, 5.61, 48.64], [0.59, 4.22, 47.08], [1.79, 5.61, 45.52], [0.59, 4.22, 42.41], [1.79, 5.61, 40.84], [0.59, 4.22, 39.28], [1.79, 5.62, 36.16], [0.6, 4.23, 34.61], [1.79, 5.62, 33.04], [-3.01, 0.07, 54.81], [-1.81, 1.45, 53.25], [-3.01, 0.07, 51.69], [-1.81, 1.45, 48.64], [-3.01, 0.06, 47.08], [-1.81, 1.45, 45.52], [-3.01, 0.06, 42.41], [-1.81, 1.45, 40.84], [-3.01, 0.06, 39.28], [-1.82, 1.45, 36.17], [-3.02, 0.07, 34.6], [-1.81, 1.45, 33.04]], "largest_force_eV_per_A": 0.011}, "notes_on_the_results": {"warnings": ["PbS's bare levels, and so the dipole, are those of its partly filled plane, and may be far from a real surface's. So may the line-up, where the crystals hardly bond.", "Spin–orbit coupling may close or invert PbS's gap, so its edges may be out by a few tenths of an eV.", "In r²SCAN's narrower gaps the two crystals' bands overlap, so charge that passes between them may make the offsets too small.", "The comparison with measurements had no search of the whole zone, and took every spin–orbit shift from r²SCAN, so it doesn't test how the edges of PbS are found here."]}, "run_times": ["structure search with the learned potential PET-MAD and D3 (140 atoms): 217 s on 16 vCPUs (AMD EPYC).", "r²SCAN+rVV10 potentials and edges of a bulk crystal in our DFT code, 2 runs (2 to 6 atoms): 5 to 7 s each on 16 vCPUs (AMD EPYC).", "HSE06 band edges of a bulk crystal in our DFT code, 2 runs (2 to 6 atoms): 8 to 10 s each on 16 vCPUs (AMD EPYC).", "r²SCAN+rVV10 relaxation of a slab in our DFT code, 3 runs (56 to 140 atoms): 57 to 233 s each on 16 vCPUs (AMD EPYC, Intel Xeon).", "r²SCAN+rVV10 single point of a slab in our DFT code, 3 runs (56 to 140 atoms): 84 to 276 s each on 16 vCPUs (Intel Xeon).", "HSE06 band edges of PbS, at listed points and over the zone, in our DFT code (2 atoms): 9 s on 16 vCPUs (AMD EPYC).", "HSE06 band edges of PbS over the zone, without and with spin–orbit coupling, each started from r²SCAN, in our DFT code (2 atoms): 54 s on 16 vCPUs (Intel Xeon).", "HSE06 band edges of WS₂, at listed points and over the zone, in our DFT code (6 atoms): 9 s on 16 vCPUs (AMD EPYC)."]}